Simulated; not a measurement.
{"series": "Competing phases: a (111) superlattice of perovskite SrTiO₃ and SrZrO₃, stress-free", "what_changes": "the number of planes of each", "about": "These values are gathered from the members' own records, and the series may have further members that aren't given here. A pair of members is compared in the methods that have both. The methods disagree on it if two put it in opposite orders, each by more than any stated margin, and it's otherwise too close to tell if one is within that margin. Signs are counted likewise. A percentage is null where the mean size is within the margin. Agreement between methods doesn't show that they're right.", "quantities": [{"quantity": "its energy over the compounds into which it could split, in meV per formula unit", "methods_and_checks": ["DFT in VASP at 0 K, in small ordered cells, from structures that the learned potential PET-MAD proposed. Each functional has its own relaxations, but for HSE06, which is on the r²SCAN+rVV10 structures. For such cells it has no check against measurements."], "members": [{"member": "3 and 1", "r²SCAN+rVV10": 63.4, "PBEsol": 60.0, "LDA": 65.2, "HSE06": 63.5}, {"member": "1 and 1", "r²SCAN+rVV10": 66.0, "PBEsol": 63.7, "LDA": 70.1, "HSE06": 60.9}, {"member": "2 and 2", "r²SCAN+rVV10": 93.2, "PBEsol": 85.7, "LDA": 92.6, "HSE06": 92.8}, {"member": "1 and 3", "r²SCAN+rVV10": 61.3, "PBEsol": 56.6, "LDA": 61.1, "HSE06": 59.2}], "agreement": {"margin": 1.5, "all methods": {"on_each_member's_sign": {"agree": 4, "disagree": 0}, "on_each_pair's_order": {"agree": 5, "disagree": 1}}, "PBEsol against r²SCAN+rVV10": {"on_each_member's_sign": {"agree": 4, "disagree": 0}, "on_each_pair's_order": {"agree": 6, "disagree": 0}, "mean_difference": -4.47, "mean_absolute_difference_as_percent_of_the_mean_size": 6.3, "mean_absolute_difference_in_changes_between_members_as_percent_of_their_mean_size": 17.2}, "LDA against r²SCAN+rVV10": {"on_each_member's_sign": {"agree": 4, "disagree": 0}, "on_each_pair's_order": {"agree": 6, "disagree": 0}, "mean_difference": 1.27, "mean_absolute_difference_as_percent_of_the_mean_size": 2.4, "mean_absolute_difference_in_changes_between_members_as_percent_of_their_mean_size": 16.4}, "HSE06 against r²SCAN+rVV10": {"on_each_member's_sign": {"agree": 4, "disagree": 0}, "on_each_pair's_order": {"agree": 5, "disagree": 1}, "mean_difference": -1.88, "mean_absolute_difference_as_percent_of_the_mean_size": 2.7, "mean_absolute_difference_in_changes_between_members_as_percent_of_their_mean_size": 17.6}}}]}